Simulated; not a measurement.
{"reaction": "Ga(C2H5)3 + SiCl(CH3)3 → Ga(C2H5)2Cl + Si(CH2CH3)(CH3)3", "what": "Exchange of ligands in the gas: C2H5 on Ga changes places with Cl on the Si of SiCl(CH3)3.", "about": "One reaction of two uncharged molecules in the gas. The first is a precursor for atomic layer or chemical vapour deposition, a fragment of one or the product of its earlier exchanges, and the other a co-reactant, etchant, by-product or radical that it may meet. Such reactions run where doses overlap, and are only analogues of those on a surface. The reaction was listed by rule, so the same pair may react faster in another way, and its molecules may never have been made. Each is taken as a monomer, though some, such as BH3 and many of Al's, dimerise. Formulas show which atoms are joined, and no multiple bonds.", "method": {"program": "PySCF 2.15.1, in Gaussian basis sets with density fitting. Elements beyond Kr have scalar-relativistic core potentials, and lighter ones no relativity.", "search": "The learned potential OrbMol-v2 searched each molecule's shapes, conformers and spins. It sought the path from random guesses with the bonds half made, and by drawing the free molecules together, and followed each saddle down on both sides. Isomers of one complex are taken to interconvert freely.", "structures": "The lowest few forms of each molecule and the lowest path's saddles were relaxed in ωB97X-D3(BJ), in def2-TZVP with def2-SVP on C and H. So were that path's intermediates, and the reactants' complex and the deepest one where the potential binds them by over 34 kJ/mol, in one whole spin. That functional also gave the harmonic vibrations (by finite differences), the dipoles, the Mayer bond orders and the Hirshfeld charges, whose free atoms are spherical, spin-restricted Hartree–Fock ones.", "energies": "Single points on those structures in def2-TZVPD, with no counterpoise correction. ωB97M-V is the main method, and each molecule has the spin that is lowest in it. Open shells are unrestricted, and so is a singlet saddle, pair's complex or molecule with a partly filled d shell, where ωB97X-D3(BJ) finds that lower. Those states were tested for stability only in that functional, from which the others start. The d⁰ molecules of Cr, Ru and Os were tested too, unless a doubt says otherwise, but are taken as open shells only where all four functionals prefer that by 8 kJ/mol or more, since exact exchange favours it. Other singlet molecules are restricted and untested. r²SCAN has no exact exchange, and usually puts barriers too low. Spin–orbit coupling is left out, but for the levels of free O, OH and halogen atoms, which are from separate first-order PBE0 runs in our DFT code.", "CCSD(T)": "On restricted Hartree–Fock orbitals with a frozen core, in def2-TZVPP, plus MP2's change on going to def2-QZVPP. It isn't extrapolated to a complete basis. Transition metals' outer s and p shells, and the d shells of Ga to Br and In to I, are correlated in these valence bases with no counterpoise correction, which overbinds their saddles and complexes (by up to 26 kJ/mol, or 39%, in a few tests in MP2).", "thermal_terms": "Ideal gases at 1 bar, of rigid rotors with unscaled harmonic vibrations, each in one conformer. The entropy of modes under about 100 cm⁻¹ is damped by Grimme's formula. All the methods share these terms.", "rates": "Transition-state theory from the free reactants over each saddle, with Eckart's tunnelling. That is in series with their meeting, as hard spheres 5 Å across, and with the products' parting, by detailed balance with such a meeting (or for a single product, with its falling apart at kT/h). They're forward rates, in the limit of high pressure, with any complex in a steady state. An error of 10 kJ/mol changes one eightfold at 300 °C. The shared entropies' error can be tenfold too, and isn't in the spread."}, "known_errors": ["Against measurements on small molecules, ωB97M-V missed three of our five marks. Its reaction enthalpies are off by 7 kJ/mol on average (8%) in 27 cases with no transition metal, which passed, and by 20 (24%) in 14 with one, which missed. Its 16 rates of abstraction are off threefold on average, which passed. Its 12 other rates are off twentyfold, and their changes between like cases by 106%, which missed. The worst are its only two of transition metals: Ti(NMe2)4 with NH3 is ten million times too slow, for no known reason, and Fe(CO)4 with H2, which changes spin, 20,000 times too fast. Its 20 activation energies are off by 7 kJ/mol (42%), which missed. In that order CCSD(T), which lacks that Ti case, is off by 6%, 16%, elevenfold, eightfold and 21%. Four more cases have no calculated rate. Nearly all the rates are of silanes and germanes, and none is of Mo, W, Ru, Rh or Ir, nor of an exchange between centres, a silylation, an addition to an oxo or a transfer of O.", "In 47 random cases with a rate, most of them small, a separate search from other random starts gave one over ten times higher in 1 (2%), by 300,000 times, and over ten times lower in 2.", "DFT refines only the potential's lowest saddle for a stage, unless that fails. "], "molecules": {"Ga(C2H5)3": {"spin": "singlet", "reacting_bonds": ["Ga–C 1.98 Å, order 1.01"], "charges_e": ["Ga +0.50"], "dipole_D": 0.0, "symmetry_number": 3}, "SiCl(CH3)3": {"spin": "singlet", "reacting_bonds": ["Si–Cl 2.08 Å, order 1.09"], "charges_e": ["Si +0.39"], "dipole_D": 2.32, "symmetry_number": 3}, "Ga(C2H5)2Cl": {"spin": "singlet", "reacting_bonds": ["Ga–Cl 2.17 Å, order 1.03"], "charges_e": ["Ga +0.51"], "dipole_D": 2.89, "symmetry_number": 2}, "Si(CH2CH3)(CH3)3": {"spin": "singlet", "reacting_bonds": ["Si–C 1.88 Å, order 1.07"], "charges_e": ["Si +0.38"], "dipole_D": 0.05, "symmetry_number": 1}}, "reaction_enthalpy_at_298_K_kJ_mol": {"ωB97M-V": -43.4, "PW6B95-D3(BJ)": -46.1, "PBE0-D3(BJ)": -45.0, "r²SCAN-D4": -44.8, "CCSD(T)": -40.9, "range": "5.2 kJ/mol, 12% of their mean size", "signs": "agree"}, "of_which_zero_point_kJ_mol": 3.3, "reaction_entropy_at_298_K_J_mol_K": 6.4, "ωB97M-V_reaction_free_energy_at_1_bar_kJ_mol": {"100 °C": -46.0, "200 °C": -46.8, "300 °C": -47.7, "400 °C": -48.6}, "paths": [{"whole_spin": "singlet", "tries": 208, "path": "The lowest found. A lower one may exist.", "stages": [{"saddle_between": "the reactants' complex and the products' complex, by descents on the potential, whose saddle is like this one", "imaginary_mode_cm-1": "156i", "enthalpy_over_the_free_reactants_at_298_K_kJ_mol": {"ωB97M-V": 106.0, "PW6B95-D3(BJ)": 100.2, "PBE0-D3(BJ)": 103.1, "r²SCAN-D4": 102.5, "range": "5.8 kJ/mol, 6% of their mean size", "signs": "agree"}, "of_which_zero_point_kJ_mol": 7.1, "entropy_at_298_K_J_mol_K": -205.1, "parting": ["Ga–C 2.04 Å, order 0.78", "Si–Cl 2.55 Å, order 0.52"], "forming": ["Ga–Cl 2.41 Å, order 0.49", "Si–C 2.46 Å, order 0.37"], "other_bonds_between_the_two": ["H–Si 2.10 Å, order 0.13", "H–Si 2.10 Å, order 0.13"], "charge_on_the_first_reactants_atoms_e": -0.05, "structure_Å": "Ga 0.00 0.00 0.00; C 1.85 0.68 0.56; H 2.23 -0.30 0.92; H 1.49 1.36 1.35; C 2.83 1.36 -0.38; H 2.37 2.27 -0.81; H 3.08 0.70 -1.22; H 3.78 1.66 0.09; C 0.04 -1.71 -0.99; H 0.07 -1.51 -2.07; H -0.91 -2.25 -0.81; C 1.23 -2.60 -0.59; H 2.19 -2.11 -0.82; H 1.22 -2.81 0.49; H 1.24 -3.57 -1.11; C -1.36 1.43 -0.17; H -1.39 1.78 -1.21; H -2.36 1.00 0.03; C -1.10 2.61 0.78; H -1.06 2.28 1.83; H -1.87 3.39 0.71; H -0.13 3.09 0.56; C 2.67 -1.52 3.41; H 2.78 -2.14 2.50; H 3.62 -1.54 3.96; H 1.87 -1.96 4.01; Si 2.28 0.24 2.94; C 1.39 1.34 4.16; H 0.65 0.78 4.74; H 2.12 1.80 4.84; H 0.86 2.15 3.64; C 3.94 1.06 2.68; H 3.87 2.12 2.38; H 4.58 0.53 1.96; H 4.46 1.03 3.66; Cl -0.04 -0.63 2.32"}], "lowest_complexes_found": [{"what": "the reactants' complex", "enthalpy_over_the_free_reactants_at_298_K_kJ_mol": {"ωB97M-V": -31.4, "PW6B95-D3(BJ)": -31.0, "PBE0-D3(BJ)": -29.6, "r²SCAN-D4": -28.6, "range": "2.8 kJ/mol, 9% of their mean size", "signs": "agree"}, "entropy_at_298_K_J_mol_K": -172.0, "parting": ["Ga–C 1.99 Å, order 0.99", "Si–Cl 2.11 Å, order 0.95"], "forming": ["Ga–Cl 2.71 Å, order 0.20", "Si–C 4.03 Å, order 0.00"], "charge_on_the_first_reactants_atoms_e": -0.19}]}], "rates": {"°C": [100, 200, 300, 400], "log10_rate_constant_cm3_per_molecule_and_s": {"ωB97M-V": [-32.0, -28.7, -26.5, -24.9], "PW6B95-D3(BJ)": [-31.2, -28.0, -26.0, -24.5], "PBE0-D3(BJ)": [-31.6, -28.3, -26.2, -24.7], "r²SCAN-D4": [-31.5, -28.3, -26.2, -24.6], "range": [0.8, 0.7, 0.5, 0.4]}, "ωB97M-V_log10_chance_per_collision": [-22.4, -19.2, -17.0, -15.5], "ωB97M-V_limited_at_300_°C_by": "a saddle", "ωB97M-V_tunnelling_factor_at_the_highest_saddle": [1.0, 1.0, 1.0, 1.0]}, "run_times": ["search over shapes, conformers and spins, with the learned potential OrbMol-v2, 4 runs (14 to 22 atoms): 29 to 60 s each on 4 vCPUs (AMD EPYC, Intel Xeon).", "ωB97X-D3(BJ) relaxations and vibrations, and single points in four functionals, in PySCF, 4 runs (14 to 22 atoms): 279 to 920 s each on 8 vCPUs (AMD EPYC, Intel Xeon).", "search for a reaction's path, with the learned potential OrbMol-v2, 2 runs (36 atoms): 1,542 to 1,668 s each on 16 vCPUs (AMD EPYC).", "ωB97X-D3(BJ) saddle search and vibrations, and single points in four functionals, in PySCF (36 atoms): 7,800 s on 16 vCPUs (AMD EPYC).", "ωB97X-D3(BJ) relaxation of a complex, its vibrations, and single points in four functionals, in PySCF (36 atoms): 8,240 s on 16 vCPUs (AMD EPYC).", "CCSD(T) in a triple-zeta basis, and MP2 in that and a quadruple-zeta one, in PySCF (22 atoms): 4,328 s on 32 vCPUs (AMD EPYC).", "CCSD(T) in a triple-zeta basis, and MP2 in that and a quadruple-zeta one, in PySCF, 3 runs (14 to 20 atoms): 504 to 1,953 s each on 16 vCPUs (AMD EPYC)."]}